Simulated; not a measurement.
{"title": "Diffusion of Co through NiSi₂, as an interstitial", "series": ["Co in silicides, between the sites", "Guests in NiSi₂, between the sites"], "method": "Plane-wave PAW DFT in our DFT code, in a neutral periodic cell of the ideal crystal, of fixed size, at 0 K, with no zero-point energy or spin–orbit coupling. The learned potential PET-MAD-S 1.6 proposed starting structures, and gives none of the values. r²SCAN relaxed them with quicker settings: a 2×2×2 k-mesh, a smearing of 0.2 eV, coarser grids, larger cores for a host's late metals, and plane waves that fade out around 390 eV. r²SCAN's energies are single points at those structures, on a 5×5×5 mesh (interpolated from a coarser one) with that cutoff at 510 eV and a search for lower electronic and magnetic states, and are extrapolated from a smearing of 0.1 eV to none. PBEsol, RPBE and optB86b-vdW gave single points on the coarse mesh, with spin only where r²SCAN has moments and with those structures stretched to each one's own lattice, and take r²SCAN's correction for the mesh.", "search": "The potential found 18 forms and tried 93 paths between them. r²SCAN then made 31 relaxations, screened the saddles that could matter by single points, and made 15 climbing-image elastic bands, from bent starts. No saddle's vibrations were calculated. The search lets the guest push out a host atom that stays near, but adds no other defect to the ideal crystal. This is diffusion through the perfect lattice, while in a real film grain boundaries are often much faster.", "definitions": "The migration barrier is the highest saddle of the lowest path found on which the guest can travel without end, over the defect's lowest form. The highest saddle over the guest's own element is the solution energy plus the barrier. The guest comes from hexagonal close-packed Co, whose atoms' moments, in μB, are 1.8 in r²SCAN, 1.6 in PBEsol, 1.6 in RPBE and 1.6 in optB86b-vdW. A relaxation volume is by how much the defect would swell a free crystal, and directions are on the conventional cell's three axes.", "known_errors": "Interstitials' barriers in compounds haven't been checked against measurements. In tests, a final mesh 1.6 times as dense moved 9 barriers by 0.01 eV on average (0.4% of their size, and 0.03 eV at most), and 21 vacancies' formation energies by 0.03 eV on average (1.4% of their size, and 0.13 eV at most). Cells of twice the size moved 14 barriers by 0.09 eV on average (3.0% of their size, and 0.39 eV at most), and 12 vacancies' formation energies by 0.07 eV on average (2.3% of their size, and 0.29 eV at most). VASP in our DFT code's place moved 7 barriers by 0.01 eV on average (0.3% of their size, and 0.02 eV at most), and 4 vacancies' formation energies by 0.01 eV on average (0.3% of their size, and 0.02 eV at most). The search can miss a lower path or form. Of 53 routes that a test searched again, twice as hard and with other potentials, 4 ended with a saddle or a resting form over 0.1 eV lower, and 2 with one that much higher, by up to 23% of the barrier. ", "host": {"name": "NiSi₂", "structure": "fluorite", "space_group": "Fm-3m (225)", "r²SCAN lattice constants, Å": [5.386, 5.386, 5.386], "r²SCAN bulk modulus, GPa": 161, "supercell": "192 sites, at least 15.23 Å from their images", "formation energy, eV per atom": {"r²SCAN": -0.35, "PBEsol": -0.45, "RPBE": -0.31, "optB86b-vdW": -0.33}, "r²SCAN mean Bader charges, e": {"Ni": -0.97, "Si": 0.49}, "r²SCAN chemical potentials, in eV from the pure elements'": {"Ni-rich (where Si vacancies cost nothing)": {"Ni": -0.71, "Si": -0.17}, "Si-rich": {"Ni": -1.05, "Si": 0.0}}}, "values": {"migration barrier, eV": {"r²SCAN": 3.0, "PBEsol": 2.81, "RPBE": 2.57, "optB86b-vdW": 2.63}, "solution energy, eV": {"r²SCAN": 0.35, "PBEsol": -0.08, "RPBE": 0.19, "optB86b-vdW": 0.15}, "highest saddle over the guest's own element, eV": {"r²SCAN": 3.35, "PBEsol": 2.73, "RPBE": 2.77, "optB86b-vdW": 2.78}, "directions": "That barrier is for travel in all three dimensions.", "with the guest never resting on a host atom's site": {"lowest such form over the lowest of all, eV": {"r²SCAN": 0.56, "PBEsol": 0.46, "RPBE": 0.46, "optB86b-vdW": 0.47}, "migration barrier from that form, eV": {"r²SCAN": 6.05, "PBEsol": 5.69, "RPBE": 5.13, "optB86b-vdW": 5.16}}, "agreement": "r²SCAN, PBEsol, RPBE and optB86b-vdW put the migration barrier from 2.57 to 3.00 eV, a spread of 14% of r²SCAN's value."}, "rates": {"about": "Each is log₁₀ of a rate in s⁻¹, as ν exp(−E/kT) with that functional's energy. ν is 5.5 THz, the frequency in a sine-shaped well of the limiting hop's r²SCAN height, length and mass. That leaves out the entropy and the number of equivalent hops, which can add two or more decades, and an error of 0.1 eV is 0.75 decades at 400 °C.", "one interstitial's passages over the highest saddle": {"100 °C": {"r²SCAN": -27.8, "PBEsol": -25.2, "RPBE": -22.0, "optB86b-vdW": -22.8}, "400 °C": {"r²SCAN": -9.7, "PBEsol": -8.3, "RPBE": -6.5, "optB86b-vdW": -7.0}, "800 °C": {"r²SCAN": -1.4, "PBEsol": -0.5, "RPBE": 0.7, "optB86b-vdW": 0.4}}}, "the lowest form, in r²SCAN": {"form": "The guest is on a site of Ni, 0.03 Å from its centre. An atom of Ni (4.6 Å from the guest) lies off the sites, 2.39 Å from an atom of Si.", "guest's nearest atoms' distances, Å": {"Si": [2.26, 2.29, 2.3, 2.3, 2.3, 2.32, 2.32, 2.32]}, "guest's Bader charge, e": -1.03, "guest's Bader volume, Å³": 13.0, "guest's moment, μB": 0.0, "relaxation volume, Å³": 2.9, "atoms around the guest (x y z from it, Å)": "Si -1.30 1.31 1.31; Si 1.32 -1.32 -1.32; Si -1.35 -1.32 -1.32; Si 1.32 1.35 -1.32; Si 1.32 -1.32 1.35; Si 1.32 1.35 1.35; Si -1.35 1.34 -1.32; Si -1.35 -1.32 1.34"}, "the highest saddle, in r²SCAN": {"on a hop in which": "the guest moves 2.24 Å and an atom of Si moves 1.79 Å", "guest's nearest atoms' distances, Å": {"Si": [2.12, 2.23, 2.23, 2.33], "Ni": [2.36, 2.44, 2.44]}, "guest's Bader charge, e": -0.59, "guest's Bader volume, Å³": 12.8, "guest's moment, μB": 0.0, "relaxation volume, Å³": 10.5, "atoms around the guest (x y z from it, Å)": "Si -1.47 1.48 -0.35; Si 2.09 0.59 0.50; Si -0.59 -2.09 0.50; Si -0.45 0.45 -2.24; Ni 0.90 -0.90 1.99; Ni 0.86 2.08 -0.92; Ni -2.08 -0.86 -0.92; Si 2.13 -2.13 0.49; Si 2.14 0.59 -2.20; Si -0.59 -2.14 -2.20; Si -0.54 0.54 3.06; Ni -1.96 1.96 1.84; Si -3.42 0.48 0.54; Si -0.48 3.42 0.54"}, "path": {"about": "Energies here are r²SCAN's with the quicker settings, over form A, which is the lowest with the final ones. These hops can be repeated without end, and each round advances the guest by 3.11 Å along [1 -1 -1] on average.", "forms": {"A": {"energy, eV": 0.0, "form": "The guest is on a site of Ni, 0.03 Å from its centre. An atom of Ni (4.6 Å from the guest) lies off the sites, 2.39 Å from an atom of Si."}, "B": {"energy, eV": 0.56, "form": "The guest lies off the sites, 2.33 Å from the nearest."}, "C": {"energy, eV": 2.74, "form": "The guest is on a site of Si, 0.32 Å from its centre. An atom of Si lies off the sites, 2.13 Å from the guest."}}, "hops": [{"from": "B", "to": "C", "in which": "the guest moves 2.24 Å and an atom of Si moves 1.79 Å", "top, eV": 3.0}, {"from": "C", "to": "B", "in which": "the guest moves 2.24 Å and an atom of Si moves 1.79 Å", "top, eV": 3.0}]}, "run_times": ["r²SCAN relaxation of the perfect supercell, in our DFT code (192 atoms): 103 s on 16 vCPUs (AMD EPYC).", "r²SCAN single points at the full cutoff, on the fine mesh with a search for lower electronic states, and on the coarse mesh, in our DFT code, 6 runs (192 to 193 atoms): 70 to 86 s each on one H100.", "single points in PBEsol, RPBE, optB86b-vdW, in our DFT code, 2 runs (192 to 193 atoms): 13 to 48 s each on one H100.", "relaxations of a reference crystal or molecule in each functional, in our DFT code, 8 runs (1 to 8 atoms): 6 to 29 s each on 8 vCPUs (AMD EPYC).", "a search for forms and paths with the learned potential PET-MAD-S 1.6, which only proposes structures (193 atoms): 8,444 s on 16 vCPUs (AMD EPYC).", "a stretch of the search for the lowest path, which is many r²SCAN relaxations and elastic bands, in our DFT code (193 atoms): 822 s on one H100."]}